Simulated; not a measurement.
{"material": "amorphous Ge₂₂Ga₁₂Si₈Se₃₈.₃S₁₉.₇", "family": "chalcogenide glasses", "design": {"Ge": 22, "As": 0, "Sb": 0, "Si": 8, "Ga": 12, "chalcogens": {"Se": 66, "S": 34}}, "nominal_atomic_percent": {"Ge": 22, "Ga": 12, "Si": 8, "Se": 38.28, "S": 19.72}, "method": "One small cell of this glass, which a learned potential quenched from the melt. r²SCAN-D3 in the DFT code relaxed the atoms without spin, in a cell whose volume the potential had set, and HSE06 was run on the result. A gap lies between a cell's highest filled and lowest empty levels at Γ. The gap without tail states leaves about four orbitals per hundred atoms out of each band. The formation energy is from the elements' crystals, with no correction. The quench is many orders of magnitude faster than any real melt's, and the glass has no hydrogen or pores, so a deposited film may be denser or lighter. This composition may crystallise or unmix when it is really melted. In tests r²SCAN-D3 lowered the potential's resting cells by 20 to 75 meV/atom, so the potential's structures are approximate.", "check_against_measurements": "None of these values has been checked against measurements.", "atoms_in_the_cell": {"Ga": 10, "Ge": 18, "S": 16, "Se": 31, "Si": 6}, "shows_crystalline_order": false, "formation_energy_ev_per_atom": -0.379, "r2scan_gap_ev": 1.257, "r2scan_gap_without_tail_states_ev": 1.958, "hse06_gap_ev": 1.711, "hse06_gap_without_tail_states_ev": 2.441, "relaxation": {"converged": true, "steps": 20, "energy_change_ev": -1.478, "largest_force_left_ev_per_angstrom": 0.052}, "structure_from_the_learned_potential": {"cubic_cell_side_angstrom": 12.942, "positions_angstrom": {"Ga": [[0.128, 8.955, 6.402], [5.995, 6.373, 5.375], [5.178, 12.617, 7.815], [6.738, 1.423, 2.078], [9.373, 7.609, 3.343], [2.162, 5.257, 5.832], [1.916, 12.687, 6.85], [7.93, 0.627, 5.663], [6.166, 8.82, 11.422], [4.86, 0.656, 4.503]], "Ge": [[11.625, 2.739, 5.541], [4.315, 4.785, 2.193], [8.517, 9.472, 8.504], [6.506, 8.007, 7.937], [3.606, 8.297, 0.591], [3.641, 2.299, 10.077], [10.883, 7.825, 6.592], [9.3, 5.642, 9.902], [11.582, 12.826, 6.422], [7.599, 11.838, 11.615], [12.094, 11.51, 2.179], [10.372, 0.276, 3.043], [12.868, 7.94, 1.039], [0.18, 6.188, 8.673], [6.336, 10.993, 1.884], [2.024, 4.508, 0.031], [12.459, 5.937, 4.388], [12.333, 9.552, 10.077]], "S": [[5.563, 10.792, 12.509], [10.218, 7.781, 8.773], [0.61, 1.144, 8.248], [6.607, 3.36, 0.859], [7.006, 12.143, 9.207], [4.803, 1.009, 11.691], [11.352, 11.354, 8.582], [0.676, 6.481, 10.997], [11.323, 6.526, 2.544], [11.145, 10.905, 0.153], [2.959, 3.063, 1.639], [5.547, 8.505, 5.957], [0.529, 0.15, 1.201], [1.253, 7.301, 5.041], [5.422, 1.957, 8.167], [9.6, 12.179, 4.913]], "Se": [[8.551, 0.015, 1.467], [0.709, 3.878, 4.342], [8.467, 9.488, 11.02], [1.219, 8.813, 8.52], [4.831, 4.317, 10.832], [6.764, 2.299, 4.366], [11.36, 4.169, 9.586], [2.865, 1.408, 5.444], [5.816, 6.827, 12.867], [4.676, 0.063, 2.156], [0.398, 11.277, 5.463], [4.282, 4.738, 4.856], [10.534, 2.621, 3.369], [6.116, 11.891, 5.72], [10.784, 5.474, 5.98], [2.166, 4.871, 8.128], [9.267, 8.923, 5.297], [0.484, 9.578, 2.751], [7.452, 6.001, 3.353], [1.096, 11.515, 10.928], [7.035, 5.735, 7.459], [4.833, 8.817, 2.764], [8.084, 2.388, 10.893], [3.276, 11.431, 8.302], [2.104, 6.533, 1.7], [8.953, 1.75, 7.513], [4.802, 8.421, 9.535], [8.494, 8.897, 1.496], [11.463, 0.998, 11.139], [12.598, 3.855, 0.304], [10.128, 6.332, 12.129]], "Si": [[6.026, 2.702, 11.867], [7.325, 1.348, 9.017], [12.597, 12.755, 9.569], [12.007, 5.216, 11.545], [12.503, 12.378, 12.413], [6.634, 7.646, 1.915]]}}, "structure_relaxed_by_dft": {"cubic_cell_side_angstrom": 12.942, "positions_angstrom": {"Ga": [[0.138, 8.989, 6.358], [5.925, 6.347, 5.454], [5.292, 12.541, 7.966], [6.841, 1.583, 2.17], [9.364, 7.466, 3.391], [2.286, 5.181, 5.948], [2.148, 12.706, 6.962], [8.091, 0.637, 5.799], [6.241, 8.879, 11.454], [5.035, 0.646, 4.6]], "Ge": [[11.63, 2.606, 5.761], [4.007, 5.055, 2.142], [8.532, 9.497, 8.393], [6.511, 7.936, 7.985], [3.591, 8.573, 0.542], [3.745, 2.455, 10.08], [10.826, 7.953, 6.448], [8.855, 4.79, 9.948], [11.83, 12.895, 6.321], [8.012, 11.687, 11.641], [12.034, 11.532, 2.015], [10.359, 0.131, 3.083], [12.55, 7.969, 1.053], [0.284, 6.18, 8.402], [6.558, 11.062, 2.093], [1.949, 4.688, 12.651], [12.427, 5.804, 4.474], [11.942, 8.82, 10.031]], "S": [[5.971, 10.9, 12.649], [10.204, 7.742, 8.595], [0.796, 1.218, 8.189], [6.56, 3.494, 0.995], [7.12, 12.203, 9.374], [4.743, 1.166, 11.814], [11.255, 11.783, 8.239], [0.069, 6.7, 10.769], [11.323, 6.395, 2.585], [11.141, 10.925, 0.043], [2.693, 3.381, 1.541], [5.274, 8.376, 6.122], [0.588, 0.032, 1.15], [1.171, 7.196, 5.072], [5.502, 1.902, 8.205], [9.798, 12.175, 5.071]], "Se": [[8.662, 0.182, 1.415], [0.755, 3.778, 4.544], [8.548, 9.289, 10.919], [1.051, 8.74, 8.531], [5.095, 4.442, 10.738], [6.93, 2.316, 4.487], [11.184, 4.005, 9.452], [3.026, 1.425, 5.527], [5.645, 6.987, 12.925], [4.861, 0.138, 2.238], [0.612, 11.324, 5.488], [4.278, 4.71, 4.718], [10.855, 2.386, 3.416], [6.335, 11.894, 5.842], [10.588, 5.603, 5.906], [2.503, 5.13, 8.253], [9.052, 8.9, 5.253], [0.082, 9.583, 2.876], [7.338, 6.006, 3.346], [1.077, 11.542, 10.765], [7.074, 5.638, 7.388], [4.86, 8.944, 2.769], [8.1, 2.296, 11.086], [3.421, 11.251, 8.277], [1.94, 6.844, 1.422], [9.015, 1.854, 7.632], [4.815, 8.338, 9.679], [8.577, 8.727, 1.461], [11.555, 1.049, 11.085], [12.563, 4.003, 0.139], [9.599, 5.905, 12.045]], "Si": [[5.977, 2.832, 12.006], [7.383, 1.374, 9.12], [12.662, 12.86, 9.454], [11.599, 5.119, 11.383], [12.569, 12.371, 12.298], [6.602, 7.694, 1.939]]}}, "run_times": ["a learned potential's quench at 0.5 K/ps in LAMMPS, 4 melts to a run, 4 runs (400 atoms): 7,208 to 7,496 s each on 4 vCPUs (AMD EPYC).", "a learned potential's quench of 6 small cells in LAMMPS (81 atoms): 258 s on 4 vCPUs (AMD EPYC).", "r²SCAN-D3 relaxation, 6 runs (81 to 83 atoms): 94 to 303 s each on 16 vCPUs (Intel Xeon).", "r²SCAN-D3 single point, 6 runs (81 to 83 atoms): 13 to 29 s each on 16 vCPUs (Intel Xeon).", "HSE06 single point, 6 runs (81 to 83 atoms): 193 to 297 s each on 16 vCPUs (Intel Xeon)."]}